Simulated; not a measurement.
{"series": "Wet etching of Si(OH)₃–OSi(OH)₃ by water", "what_changes": "the number of explicit waters", "about": "These values are gathered from the members' own records, and the series may have further members that aren't given here. A pair of members is compared in the methods that have both. The methods disagree on it if two put it in opposite orders, each by more than any stated margin, and it's otherwise too close to tell if one is within that margin. Signs are counted likewise. A percentage is null where the mean size is within the margin. Agreement between methods doesn't show that they're right.", "quantities": [{"quantity": "the free-energy barrier at 25 °C, in kJ/mol, as the largest rise from the separate reactants, their complex or an intermediate", "methods_and_checks": ["Each cluster is a free molecule, whose name gives the bond that breaks after a dash, or as atoms 1 and 2 of its SMILES, and one step's rate isn't a film's etch rate. The functionals' values are def2-TZVPD single points by PySCF 2.15.1, in SMD water unless another continuum is named, on B3LYP-D4's structures, which a learned potential proposed, and with B3LYP-D4's vibrations. Any CCSD(T) is Psi4 1.11's DLPNO, with MP2's correction to the basis limit and ωB97M-V's solvation. The separate reactants are the cluster alone, and the etchant with its waters, each at 1 mol/L but for water, which is pure. Every method's barrier is along the path whose top is the lowest found by ωB97M-V, though it may start from a minimum beside that path, and every method's highest free energy is on that same path, which needn't be the lowest by the other methods. These calculations missed their check against measurements. ωB97M-V's barriers are 13 kJ/mol (17%) off on average for molecules in water, and order 49 of 53 clearly different pairs rightly, but its differences are about as far off as the measured ones are large. Against films' etch rates it's 27 kJ/mol (30%) off for Si, Ge and their compounds, and 44 (54%) too low for metals' oxides. It orders only 24 of 35 clear pairs of films rightly, and wrongly makes nitride faster than silica in dilute HF, and Ge slower than Si in H₂O₂."], "members": [{"member": "no further water molecules", "note": "Associative.", "ωB97M-V": 135.2, "PBE0-D3(BJ)": 134.2, "r²SCAN-D4": 129.6, "LC-ωPBE-D3(BJ)": 138.6, "CCSD(T)": 143.8, "ωB97M-V in C-PCM": 138.5}, {"member": "1 further water molecule", "note": "Associative.", "ωB97M-V": 108.0, "PBE0-D3(BJ)": 106.3, "r²SCAN-D4": 98.4, "LC-ωPBE-D3(BJ)": 108.6, "CCSD(T)": 117.2, "ωB97M-V in C-PCM": 110.7}, {"member": "2 further water molecules", "note": "Associative.", "ωB97M-V": 88.5, "PBE0-D3(BJ)": 90.4, "r²SCAN-D4": 82.5, "LC-ωPBE-D3(BJ)": 89.4, "ωB97M-V in C-PCM": 94.2}, {"member": "3 further water molecules", "note": "Associative.", "ωB97M-V": 82.0, "PBE0-D3(BJ)": 79.7, "r²SCAN-D4": 75.2, "LC-ωPBE-D3(BJ)": 78.9, "CCSD(T)": 92.7, "ωB97M-V in C-PCM": 86.3}, {"member": "4 further water molecules", "note": "Associative.", "ωB97M-V": 78.0, "PBE0-D3(BJ)": 78.9, "r²SCAN-D4": 72.4, "LC-ωPBE-D3(BJ)": 78.5, "ωB97M-V in C-PCM": 89.0}, {"member": "6 further water molecules", "note": "Associative.", "ωB97M-V": 76.7, "PBE0-D3(BJ)": 80.3, "r²SCAN-D4": 73.9, "LC-ωPBE-D3(BJ)": 75.0, "ωB97M-V in C-PCM": 85.8}], "agreement": {"margin": 4.0, "all methods": {"on_each_member's_sign": {"agree": 6, "disagree": 0}, "on_each_pair's_order": {"agree": 12, "disagree": 0, "too_close_to_tell": 3}}, "PBE0-D3(BJ) against ωB97M-V": {"on_each_member's_sign": {"agree": 6, "disagree": 0}, "on_each_pair's_order": {"agree": 12, "disagree": 0, "too_close_to_tell": 3}, "mean_difference": 0.233, "mean_absolute_difference_as_percent_of_the_mean_size": 2.0, "mean_absolute_difference_in_changes_between_members_as_percent_of_their_mean_size": 10.8}, "r²SCAN-D4 against ωB97M-V": {"on_each_member's_sign": {"agree": 6, "disagree": 0}, "on_each_pair's_order": {"agree": 12, "disagree": 0, "too_close_to_tell": 3}, "mean_difference": -6.07, "mean_absolute_difference_as_percent_of_the_mean_size": 6.4, "mean_absolute_difference_in_changes_between_members_as_percent_of_their_mean_size": 9.8}, "LC-ωPBE-D3(BJ) against ωB97M-V": {"on_each_member's_sign": {"agree": 6, "disagree": 0}, "on_each_pair's_order": {"agree": 12, "disagree": 0, "too_close_to_tell": 3}, "mean_difference": 0.1, "mean_absolute_difference_as_percent_of_the_mean_size": 1.8, "mean_absolute_difference_in_changes_between_members_as_percent_of_their_mean_size": 10.4}, "ωB97M-V in C-PCM against ωB97M-V": {"on_each_member's_sign": {"agree": 6, "disagree": 0}, "on_each_pair's_order": {"agree": 12, "disagree": 0, "too_close_to_tell": 3}, "mean_difference": 6.02, "mean_absolute_difference_as_percent_of_the_mean_size": 6.4, "mean_absolute_difference_in_changes_between_members_as_percent_of_their_mean_size": 15.5}, "CCSD(T) against ωB97M-V": {"on_each_member's_sign": {"agree": 3, "disagree": 0}, "on_each_pair's_order": {"agree": 3, "disagree": 0}, "mean_difference": 9.5, "mean_absolute_difference_as_percent_of_the_mean_size": 8.8, "mean_absolute_difference_in_changes_between_members_as_percent_of_their_mean_size": 3.9}}}, {"quantity": "the path's highest free energy above the separate reactants at 25 °C, in kJ/mol", "methods_and_checks": ["Each cluster is a free molecule, whose name gives the bond that breaks after a dash, or as atoms 1 and 2 of its SMILES, and one step's rate isn't a film's etch rate. The functionals' values are def2-TZVPD single points by PySCF 2.15.1, in SMD water unless another continuum is named, on B3LYP-D4's structures, which a learned potential proposed, and with B3LYP-D4's vibrations. Any CCSD(T) is Psi4 1.11's DLPNO, with MP2's correction to the basis limit and ωB97M-V's solvation. The separate reactants are the cluster alone, and the etchant with its waters, each at 1 mol/L but for water, which is pure. Every method's barrier is along the path whose top is the lowest found by ωB97M-V, though it may start from a minimum beside that path, and every method's highest free energy is on that same path, which needn't be the lowest by the other methods. These calculations missed their check against measurements. ωB97M-V's barriers are 13 kJ/mol (17%) off on average for molecules in water, and order 49 of 53 clearly different pairs rightly, but its differences are about as far off as the measured ones are large. Against films' etch rates it's 27 kJ/mol (30%) off for Si, Ge and their compounds, and 44 (54%) too low for metals' oxides. It orders only 24 of 35 clear pairs of films rightly, and wrongly makes nitride faster than silica in dilute HF, and Ge slower than Si in H₂O₂."], "members": [{"member": "no further water molecules", "ωB97M-V": 135.2, "PBE0-D3(BJ)": 133.5, "r²SCAN-D4": 128.6, "LC-ωPBE-D3(BJ)": 138.6, "CCSD(T)": 143.8, "ωB97M-V in C-PCM": 138.5}, {"member": "1 further water molecule", "ωB97M-V": 108.0, "PBE0-D3(BJ)": 104.3, "r²SCAN-D4": 95.8, "LC-ωPBE-D3(BJ)": 108.6, "CCSD(T)": 117.2, "ωB97M-V in C-PCM": 110.7}, {"member": "2 further water molecules", "ωB97M-V": 88.5, "PBE0-D3(BJ)": 84.6, "r²SCAN-D4": 74.7, "LC-ωPBE-D3(BJ)": 89.4, "ωB97M-V in C-PCM": 93.6}, {"member": "3 further water molecules", "ωB97M-V": 82.0, "PBE0-D3(BJ)": 72.5, "r²SCAN-D4": 66.1, "LC-ωPBE-D3(BJ)": 78.9, "CCSD(T)": 92.7, "ωB97M-V in C-PCM": 84.5}, {"member": "4 further water molecules", "ωB97M-V": 78.0, "PBE0-D3(BJ)": 73.4, "r²SCAN-D4": 63.9, "LC-ωPBE-D3(BJ)": 78.5, "ωB97M-V in C-PCM": 89.0}, {"member": "6 further water molecules", "ωB97M-V": 66.4, "PBE0-D3(BJ)": 59.6, "r²SCAN-D4": 52.9, "LC-ωPBE-D3(BJ)": 64.6, "ωB97M-V in C-PCM": 71.6}], "agreement": {"margin": 4.0, "all methods": {"on_each_member's_sign": {"agree": 6, "disagree": 0}, "on_each_pair's_order": {"agree": 14, "disagree": 0, "too_close_to_tell": 1}}, "PBE0-D3(BJ) against ωB97M-V": {"on_each_member's_sign": {"agree": 6, "disagree": 0}, "on_each_pair's_order": {"agree": 14, "disagree": 0, "too_close_to_tell": 1}, "mean_difference": -5.03, "mean_absolute_difference_as_percent_of_the_mean_size": 5.4, "mean_absolute_difference_in_changes_between_members_as_percent_of_their_mean_size": 11.1}, "r²SCAN-D4 against ωB97M-V": {"on_each_member's_sign": {"agree": 6, "disagree": 0}, "on_each_pair's_order": {"agree": 14, "disagree": 0, "too_close_to_tell": 1}, "mean_difference": -12.7, "mean_absolute_difference_as_percent_of_the_mean_size": 13.6, "mean_absolute_difference_in_changes_between_members_as_percent_of_their_mean_size": 11.9}, "LC-ωPBE-D3(BJ) against ωB97M-V": {"on_each_member's_sign": {"agree": 6, "disagree": 0}, "on_each_pair's_order": {"agree": 14, "disagree": 0, "too_close_to_tell": 1}, "mean_difference": 0.0833, "mean_absolute_difference_as_percent_of_the_mean_size": 1.8, "mean_absolute_difference_in_changes_between_members_as_percent_of_their_mean_size": 9.2}, "ωB97M-V in C-PCM against ωB97M-V": {"on_each_member's_sign": {"agree": 6, "disagree": 0}, "on_each_pair's_order": {"agree": 14, "disagree": 0, "too_close_to_tell": 1}, "mean_difference": 4.97, "mean_absolute_difference_as_percent_of_the_mean_size": 5.3, "mean_absolute_difference_in_changes_between_members_as_percent_of_their_mean_size": 11.8}, "CCSD(T) against ωB97M-V": {"on_each_member's_sign": {"agree": 3, "disagree": 0}, "on_each_pair's_order": {"agree": 3, "disagree": 0}, "mean_difference": 9.5, "mean_absolute_difference_as_percent_of_the_mean_size": 8.8, "mean_absolute_difference_in_changes_between_members_as_percent_of_their_mean_size": 3.9}}}]}